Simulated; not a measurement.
{"formula": "Pd4Pt4Al", "space_group": "I4/mmm", "property": "plasma frequency and Fermi velocity", "method": {"name": "r²SCAN", "program": "The DFT code and BoltzTraP2 26.3.1", "known_error": "In our tests on 28 metals, its plasma frequencies missed the measured ones by 13% in the median and were mostly too high, most of all in the magnets Fe and FeSn, at 1.7 and 2.6 times the measured."}, "notes": ["BoltzTraP2 interpolated the bands from 2418 irreducible k-points. The sums over the Fermi surface are at 300 K, without spin–orbit coupling. The plasma frequency is Drude's, unscreened. All electrons are taken to have one mean free path λ, which isn't calculated. Correlations that make electrons heavier are left out."], "caution": "The crystal's structure or ground state is in some doubt; see the notes after the results.", "structure": {"cell": {"a": 8.29, "c": 3.88}, "sites": [["Pd", "8h", 0.337, 0.337, 0], ["Pt", "8i", 0.3298, 0, 0], ["Al", "2a", 0, 0, 0]], "relaxed_in": "r²SCAN", "starting_structure": "a guess, made by putting other elements into another crystal's structure, and relaxing or resizing it with learned potentials"}, "values": {"plasma_frequency_eV": 5.86, "rms_fermi_velocity_1e5_m_per_s": 4.2, "resistivity_times_mean_free_path_1e-16_ohm_m2": 7.23, "lowest_plasma_frequency_eV": 5.55, "highest_plasma_frequency_eV": 6.44, "resistivity_times_mean_free_path_along_best_axis_1e-16_ohm_m2": 6.29, "resistivity_times_mean_free_path_along_worst_axis_1e-16_ohm_m2": 7.81}, "ground_state": {"method": "r²SCAN", "program": "dft", "energy_above_hull_meV_per_atom": 4, "magnetic_order": "none"}, "notes_on_the_results": {"notes": ["The plasma frequency is 5.55 eV in the ab plane and 6.44 along c, with a root mean square of 5.86. On their own k-mesh, these sums have 1.10 states per eV and atom at the Fermi level.", "The resistivity times λ is 7.81 × 10⁻¹⁶ Ω m² in the ab plane and 6.29 along c, with a harmonic mean of 7.23.", "The remaining notes are on the crystal's structure and ground state.", "Learned potentials relaxed some other structures of this formula and put them higher, and DFT didn't calculate them, so one may still be lower."]}, "run_times": {"this_property": ["r²SCAN single point with band energies, 2 runs (9 atoms, 320 k-points): 18 s (bands at 78 k-points) and 26 s (bands at 159 k-points) on 4 vCPUs (AMD EPYC).", "r²SCAN single point with band energies, 9 runs (9 atoms, 320 k-points): from 14 s (bands at 320 k-points) to 20 s (bands at 997 k-points) on 16 vCPUs (AMD EPYC), summing to 2.4 min.", "BoltzTraP2, band interpolation and Boltzmann transport, 5 runs (9 atoms, 8 bands): from 10 s (159 irreducible k-points) to 41 s (2,418 irreducible k-points) on 4 vCPUs, summing to 92 s.", "Together these used 48 vCPU-minutes."]}}